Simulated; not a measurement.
{"formula": "SrCu2F8", "space_group": "I-4", "property": "effective masses", "method": {"name": "r²SCAN without spin–orbit coupling or phonons, as the bare bands' conductivity masses, averaged over each edge's carriers at 300 K", "program": "The DFT code and BoltzTraP2 26.3.1"}, "notes": ["A carrier's mass is the harmonic mean over directions.", "The distance to the next band is the least at one k-point, among the states within 0.1 eV of the edge.", "A density-of-states mass gives the effective density of states at 300 K, and can lie under the conductivity mass where a band isn't parabolic.", "Values are capped at 50 mₑ. A heavier mass is only rough, and the interpolation's noise can make it far too light.", "Coordinates of k are in the reciprocal axes of the conventional cell.", "The remaining notes are on the crystal's structure and ground state.", "In our tests on oxides and fluorides of Cu or Ag that is beyond divalent, the gap in r²SCAN was typically 45 to 65% narrower than HSE06's, which may itself be too wide."], "caution": "Some of these results are doubtful; see the notes after them.", "structure": {"cell": {"a": 9.149, "c": 6.821}, "sites": [["Sr", "2a", 0, 0, 0], ["Sr", "2c", 0, 0.5, 0.25], ["Cu", "8g", 0.1591, 0.2168, 0.622], ["F", "8g", 0.0174, 0.8296, 0.7004], ["F", "8g", 0.0506, 0.7799, 0.2781], ["F", "8g", 0.1, 0.3878, 0.5458], ["F", "8g", 0.1647, 0.2489, 0.0295]], "relaxed_in": "r²SCAN", "starting_structure": "a guess, made by putting other elements into a known structure and scaling its cell"}, "values": {"electron_mass_mₑ": 17, "electron_masses_by_direction_mₑ": {"in the ab plane": 12, "along c": "over 50"}, "electron_density_of_states_mass_mₑ": 16, "effective_density_of_conduction_states_at_300_K_per_cm3": 1.6e+21, "conduction_bottom_at": "zone-boundary point k = (0.5, 0.5, 0)", "distance_to_the_next_conduction_band_eV": 0.01, "hole_mass_mₑ": 48, "hole_masses_by_direction_mₑ": {"in the ab plane": "over 50", "along c": 28}, "hole_density_of_states_mass_mₑ": 28, "effective_density_of_valence_states_at_300_K_per_cm3": 3.8e+21, "valence_top_at": "zone-boundary point k = (1, 0, 0)", "distance_to_the_next_valence_band_eV": 0.0}, "ground_state": {"method": "r²SCAN", "program": "dft", "energy_above_hull_meV_per_atom": 50, "magnetic_order": "none"}, "notes_on_the_results": {"notes": ["Electrons, whose edge lies at the zone-boundary point k = (0.5, 0.5, 0): 12.5 mₑ in the ab plane and 59 along c, with a harmonic mean of 16.9. Their density-of-states mass, with all bands and valleys, is 15.6 mₑ. At the edge's own wavevector, the next band lies 0.16 eV higher. Among the states within 0.1 eV of the edge, that vertical distance falls to about 0.01 eV.", "Holes, whose edge lies at the zone-boundary point k = (1, 0, 0): 74 mₑ in the ab plane and 27.8 along c, with a harmonic mean of 47.5. Their density-of-states mass, with all bands and valleys, is 28.5 mₑ. At the edge's own wavevector, the next band lies 0.10 eV lower. Among the states within 0.1 eV of the edge, that vertical distance falls to zero.", "The gap of these bands, 1.86 eV, is well under HSE06's with spin–orbit coupling, 3.91, but HSE06 can overstate the gaps of such compounds, so either may be the nearer."], "on_the_method": {"known_error": "We have no test on bands as narrow as its electrons' and holes', whose masses depend strongly on the functional, and whose real carriers often hop as small polarons."}}, "run_times": {"this_property": ["r²SCAN single point with band energies, 5 runs (22 atoms, 32 k-points): from 13 s (bands at 32 k-points) to 1.8 min (bands at 320 k-points) on 16 vCPUs, summing to 4.4 min.", "BoltzTraP2, band interpolation and Boltzmann transport (22 atoms, 15 bands, 235 irreducible k-points): 10 s on 4 vCPUs (AMD EPYC).", "Together these used 72 vCPU-minutes."]}}